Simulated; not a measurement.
{"formula": "La2IrGe3", "space_group": "Pmm2", "property": "plasma frequency and Fermi velocity", "method": {"name": "r²SCAN", "program": "The DFT code and BoltzTraP2 26.3.1", "known_error": "In our tests on 28 metals, its plasma frequencies missed the measured ones by 13% in the median and were mostly too high, most of all in the magnets Fe and FeSn, at 1.7 and 2.6 times the measured."}, "notes": ["BoltzTraP2 interpolated the bands from 640 irreducible k-points. The sums over the Fermi surface are at 300 K, without spin–orbit coupling. The plasma frequency is Drude's, unscreened. All electrons are taken to have one mean free path λ, which isn't calculated. Correlations that make electrons heavier are left out."], "values": {"plasma_frequency_eV": 2.49, "rms_fermi_velocity_1e5_m_per_s": 3.24, "resistivity_times_mean_free_path_1e-16_ohm_m2": 28.1, "lowest_plasma_frequency_eV": 1.86, "highest_plasma_frequency_eV": 3.02, "resistivity_times_mean_free_path_along_best_axis_1e-16_ohm_m2": 20.8, "resistivity_times_mean_free_path_along_worst_axis_1e-16_ohm_m2": 47.4}, "structure": {"cell": {"a": 4.327, "b": 4.385, "c": 7.332}, "sites": [["La", "1a", 0, 0, 0], ["La", "1b", 0, 0.5, 0.484], ["Ir", "1c", 0.5, 0, 0.3071], ["Ge", "1c", 0.5, 0, 0.6409], ["Ge", "1d", 0.5, 0.5, 0.1618], ["Ge", "1d", 0.5, 0.5, 0.819]], "relaxed_in": "r²SCAN", "starting_structure": "a guess, made by putting other elements into a known structure and scaling its cell"}, "ground_state": {"method": "r²SCAN", "program": "dft", "energy_above_hull_meV_per_atom": 44, "magnetic_order": "none"}, "notes_on_the_results": {"notes": ["The plasma frequency is 3.02 eV along b, 2.47 along a and 1.86 along c, with a root mean square of 2.49. On their own k-mesh, these sums have 0.53 states per eV and atom at the Fermi level.", "The resistivity times λ is 20.8 × 10⁻¹⁶ Ω m² along b, 26.7 along a and 47.4 along c, with a harmonic mean of 28.1.", "The remaining notes are on the crystal's structure and ground state.", "The crystal lies 44 meV per atom above another structure of this formula, one built by analogy with a form of La₂RhSi₃, in space group P6/mmm."]}, "run_times": {"this_property": ["r²SCAN single point with band energies (6 atoms, 336 k-points, bands at 105 k-points): 28 s on 4 vCPUs (Intel Xeon).", "r²SCAN single point with band energies, 4 runs (6 atoms, 336 k-points): from 12 s (bands at 252 k-points) to 28 s (bands at 640 k-points) on 16 vCPUs (Intel Xeon), summing to 83 s.", "BoltzTraP2, band interpolation and Boltzmann transport, 3 runs (6 atoms, 5 bands): from 3 s (105 irreducible k-points) to 4 s (640 irreducible k-points) on 4 vCPUs (AMD EPYC), summing to 11 s.", "Together these used 25 vCPU-minutes."]}}